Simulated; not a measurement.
{"formula": "LaCuGe", "space_group": "P6_3/mmc", "property": "Bader charges", "method": {"name": "r²SCAN, with Bader's analysis of the density", "program": "our DFT code", "known_error": "In our tests on over 100 crystals, our DFT code's and VASP's mean charges of an element differed by 0.01 e in the median, and by about 0.3 e at most, in perchlorates, where our DFT code's match a calculation with all the electrons."}, "notes": ["A Bader charge is not an oxidation state: in a salt it's usually smaller, and in an alloy it also counts how the atoms share the space.", "Our own script averages the atoms' charges, and gives any maximum of the density on a bond between two like atoms of a non-metal or metalloid to those atoms.", "Electrons between the atoms, as in an electride, count as an atom's unless the density has a maximum there."], "caution": "The crystal's structure or ground state is in some doubt; see the notes after the results.", "values": {"mean_charges_e": {"La": 1.56, "Cu": -0.39, "Ge": -1.17}, "mean_basin_volumes_Å3": {"La": 22.4, "Cu": 17.8, "Ge": 25.9}}, "structure": {"cell": {"a": 4.309, "c": 8.22}, "sites": [["La", "2a", 0, 0, 0], ["Cu", "2c", "1/3", "2/3", 0.25], ["Ge", "2d", "1/3", "2/3", 0.75]], "relaxed_in": "r²SCAN", "starting_structure": "a guess, made by putting other elements into a known structure and scaling its cell"}, "ground_state": {"method": "r²SCAN", "program": "our DFT code", "energy_above_hull_meV_per_atom": 0, "magnetic_order": "none"}, "notes_on_the_results": {"notes": ["The remaining notes are on the crystal's structure and ground state.", "The crystal's relaxation began in space group P6_3mc with 6 atoms in the primitive cell, and ended within 0.03 Å of the higher symmetry of space group P6_3/mmc.", "Learned potentials relaxed some other structures of this formula and put them higher, and DFT didn't calculate them, so one may still be lower."]}, "run_times": {"this_property": ["Our DFT code, r²SCAN single point with Bader charges (6 atoms, 864 k-points): 32 s on 4 vCPUs (Intel Xeon)."]}}